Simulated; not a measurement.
{"formula": "LaVSn3", "space_group": "P6_3/mmc", "property": "Bader charges", "method": {"name": "r²SCAN, with Bader's analysis of the density", "program": "our DFT code", "known_error": "In our tests on over 100 crystals, our DFT code's and VASP's mean charges of an element differed by 0.01 e in the median, and by about 0.3 e at most, in perchlorates, where our DFT code's match a calculation with all the electrons."}, "notes": ["A Bader charge is not an oxidation state: in a salt it's usually smaller, and in an alloy it also counts how the atoms share the space.", "Our own script averages the atoms' charges, and gives any maximum of the density on a bond between two like atoms of a non-metal or metalloid to those atoms.", "Electrons between the atoms, as in an electride, count as an atom's unless the density has a maximum there.", "The values leave out spin–orbit coupling.", "The remaining notes are on the crystal's structure and ground state.", "r²SCAN can give a metal moments that are too large, or that the real one lacks, and can choose the wrong order."], "structure": {"cell": {"a": 6.883, "c": 6.096}, "sites": [["La", "2c", "1/3", "2/3", 0.25], ["V", "2a", 0, 0, 0], ["Sn", "6h", 0.8085, 0.617, 0.25]], "relaxed_in": "r²SCAN", "starting_structure": "a guess, made by putting other elements into another crystal's structure, and relaxing or resizing it with learned potentials"}, "values": {"mean_charges_e": {"La": 1.46, "V": 0.71, "Sn": -0.72}, "mean_basin_volumes_Å3": {"La": 23.9, "V": 13.5, "Sn": 29.2}}, "ground_state": {"method": "r²SCAN", "program": "our DFT code", "energy_above_hull_meV_per_atom": 33, "magnetic_order": "antiferromagnetic"}, "run_times": {"this_property": ["Our DFT code, r²SCAN single point with Bader charges (10 atoms, 392 k-points, spin-polarised): 33 s on 16 vCPUs (Intel Xeon)."]}}